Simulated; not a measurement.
{"formula": "GaTiV3Se8", "space_group": "R3m", "property": "magnetic ground state among collinear orders", "method": {"name": "r²SCAN", "program": "dft", "known_error": "On insulators without a U in our tests, it told rightly whether a magnet has a net moment or is an antiferromagnet in 124 of 135, missed measured ordered moments by 0.4 μB on average, and gave an order to 9 of 22 that really have none. Its competing phases and elements may have used any of our builds. Put on one zero, their energies agreed within 0.13 meV per atom in nine of ten, but about one magnetic run in fifty ended in another state."}, "notes": ["The moments are spins alone, and a site's is that within a sphere whose radius is about 0.4 of its atom's shortest bond.", "A label such as Se1 counts that element's sites, in the structure's order."], "caution": "Some of these results are doubtful; see the notes after them.", "structure": {"cell": {"a": 7.308, "c": 18.057}, "sites": [["Ga", "3a", 0, 0, 0], ["Ti", "3a", 0, 0, 0.3906], ["V", "9b", 0.189, 0.811, 0.2038], ["Se", "3a", 0, 0, 0.1359], ["Se", "3a", 0, 0, 0.6275], ["Se", "9b", 0.1695, 0.8305, 0.4557], ["Se", "9b", 0.1789, 0.8211, 0.9524]], "relaxed_in": "r²SCAN", "starting_structure": "a guess, made by putting other elements into another crystal's structure, and relaxing or resizing it with learned potentials"}, "values": {"magnetic_order": "ferromagnetic", "kind_of_order_is_decided_in_this_method": false, "net_moment_μB_per_formula_unit": 6.0, "magnetisation_T": 0.25, "site_moments_μB": {"Ti": 0.43, "V": 1.73, "Se1": -0.08, "Se2": -0.14, "Se3": -0.08, "Se4": -0.05}, "list_of_orders": [{"order": "parallel spins", "energy_meV_per_magnetic_atom": 0}, {"order": "spins opposed in none of the V–V pairs at 3.16 Å, all of the Ti–V pairs at 4.14 Å and none of the V–V pairs at 4.14 Å", "energy_meV_per_magnetic_atom": 1.8}, {"order": "spins opposed in none of the V–V pairs at 3.16 Å, 1/3 of the Ti–V pairs at 4.14 Å and 2/3 of the V–V pairs at 4.14 Å", "energy_meV_per_magnetic_atom": 6.7}]}, "ground_state": {"method": "r²SCAN", "program": "dft", "energy_above_hull_meV_per_atom": 0}, "notes_on_the_results": {"notes": ["By their coarse meshes of k-points, the list's energies can be several meV off.", "The magnetic order is undecided, since the lowest states are too close to rank with confidence. One of them has opposed spins and no net moment, and the values are for another.", "This is the lowest state found from 19 collinear starts. The list's distances and energies, per Ti or V atom, are from rougher runs with fewer k-points, on the structure relaxed from parallel spins. With the full k-points, and relaxed only where that promised a gain, the best other state lies 1.8 meV per Ti or V atom higher. The gap depends on the order: in r²SCAN and on the same k-points, another state, with opposed spins and no net moment, has a gap of 0.67 eV. The list leaves out further states, from +7.2 up.", "The Ti ions lie on a symmetry axis and, by a rough count from the net moment, may have their d level partly filled, and no run started from a Jahn–Teller distortion that alternates from ion to ion. So r²SCAN could have missed a gap that needs such a distortion, or an order of the orbitals or charges.", "Calculated moments can open a gap as narrow as this crystal's in one that is really a metal, as r²SCAN's do in TaSe₂, though a real gap may also be wider."]}}